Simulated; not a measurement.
{"formula": "Lu3Y5O12", "space_group": "P1", "property": "effective masses", "method": {"name": "r²SCAN without spin–orbit coupling or phonons, as the bare bands' conductivity masses, averaged over each edge's carriers at 300 K", "program": "The DFT code and BoltzTraP2 26.3.1", "known_error": "We have no test on bands as narrow as its holes', whose masses depend strongly on the functional, and whose real carriers often hop as small polarons, while in our tests the electrons' masses of 12 semiconductors were 8% off HSE06's."}, "notes": ["A carrier's mass is the harmonic mean over directions.", "The distance to the next band is the least at one k-point, among the states within 0.1 eV of the edge.", "r²SCAN puts lutetium's filled 4f level too high, so it may form the valence top here or mix into it, where a real crystal's doesn't.", "Coordinates of k are in the reciprocal axes of the conventional cell.", "The remaining notes are on the crystal's structure and ground state.", "The gap in r²SCAN is typically 20 to 30% too narrow, by our tests."], "structure": {"cell": {"a": 9.106, "b": 9.097, "c": 9.114, "alpha": 109.45, "beta": 109.54, "gamma": 109.42}, "sites": [["Lu", "1a", 0, 0, 0], ["Lu", "1a", 0.0335, 0.8156, 0.2806], ["Lu", "1a", 0.2481, 0.7827, 0.9656], ["Lu", "1a", 0.314, 0.2822, 0.5297], ["Lu", "1a", 0.533, 0.7504, 0.7176], ["Lu", "1a", 0.8152, 0.2813, 0.0314], ["Y", "1a", 0.0323, 0.315, 0.782], ["Y", "1a", 0.0653, 0.564, 0.4988], ["Y", "1a", 0.2815, 0.5325, 0.2494], ["Y", "1a", 0.2835, 0.0317, 0.7475], ["Y", "1a", 0.5009, 0.5013, 0.9977], ["Y", "1a", 0.5302, 0.2482, 0.2148], ["Y", "1a", 0.5627, 0.0638, 0.4984], ["Y", "1a", 0.7519, 0.7831, 0.4685], ["Y", "1a", 0.7823, 0.5343, 0.7528], ["Y", "1a", 0.7819, 0.0306, 0.2456], ["O", "1a", 0.0103, 0.5241, 0.7083], ["O", "1a", 0.0131, 0.7931, 0.5188], ["O", "1a", 0.026, 0.7645, 0.0243], ["O", "1a", 0.0384, 0.5629, 0.2333], ["O", "1a", 0.0533, 0.2588, 0.0108], ["O", "1a", 0.0565, 0.0769, 0.2795], ["O", "1a", 0.2403, 0.2614, 0.7339], ["O", "1a", 0.2458, 0.0407, 0.9849], ["O", "1a", 0.2727, 0.4885, 0.4783], ["O", "1a", 0.2932, 0.5785, 0.0209], ["O", "1a", 0.3095, 0.0199, 0.5048], ["O", "1a", 0.3288, 0.8035, 0.7645], ["O", "1a", 0.5073, 0.9856, 0.2133], ["O", "1a", 0.5105, 0.8033, 0.4935], ["O", "1a", 0.5218, 0.5017, 0.2592], ["O", "1a", 0.5402, 0.3045, 0.4786], ["O", "1a", 0.5511, 0.5452, 0.7886], ["O", "1a", 0.5562, 0.2713, 0.9763], ["O", "1a", 0.7394, 0.0008, 0.9742], ["O", "1a", 0.7563, 0.7614, 0.2058], ["O", "1a", 0.7706, 0.2926, 0.7839], ["O", "1a", 0.7958, 0.7757, 0.7222], ["O", "1a", 0.8136, 0.3018, 0.2888], ["O", "1a", 0.8238, 0.0638, 0.518]], "relaxed_in": "r²SCAN", "starting_structure": "a guess, made by putting other elements into another crystal's structure, and relaxing or resizing it with learned potentials"}, "values": {"electron_mass_mₑ": 0.53, "electron_density_of_states_mass_mₑ": 0.51, "effective_density_of_conduction_states_at_300_K_per_cm3": 9.3e+18, "conduction_bottom_at": "Γ", "distance_to_the_next_conduction_band_eV": 0.54, "hole_mass_mₑ": 5.0, "hole_masses_by_direction_mₑ": {"at 16° from [1−10]": 3.7, "at 14° from the normal to the ab plane": 4.3, "at 10° from [110]": 10}, "hole_density_of_states_mass_mₑ": 5.8, "effective_density_of_valence_states_at_300_K_per_cm3": 3.5e+20, "valence_top_at": "near k = (0.15, 0.11, −0.14)", "distance_to_the_next_valence_band_eV": 0.01}, "ground_state": {"method": "r²SCAN", "program": "dft", "energy_above_hull_meV_per_atom": 2, "magnetic_order": "none"}, "run_times": {"this_property": ["r²SCAN single point with band energies, 6 runs (40 atoms, 3×3×3 k-mesh): from 23 s (bands at 1 k-point) to 2.9 min (bands at 320 k-points) on 16 vCPUs (AMD EPYC), summing to 11 min.", "BoltzTraP2, band interpolation and Boltzmann transport (40 atoms, 13 bands, 562 irreducible k-points): 7 s on 4 vCPUs (Intel Xeon).", "Together these used 3.0 vCPU-hours."]}}